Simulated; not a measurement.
{"material": "I4₁/amd TiO₂(112) on P4/nmm WO₃(001)", "family": "junctions of semiconductors and insulators", "design": {"substrate": "WO3", "film": "TiO2 I4_1/amd", "fit": 1}, "method": "One abrupt interface between two stoichiometric slabs in vacuum, at 0 K, with the film strained to the substrate. Each crystal was relaxed beforehand in r²SCAN+rVV10 in VASP. The learned potential PET-MAD ranked its faces and endings, and with D3 chose the arrangement, and but for a ferromagnet set the film's thinning and inner displacements and each slab's far face, which DFT holds as they are. r²SCAN+rVV10 in our DFT code (PAW, 480 eV, dipole correction) relaxed up to 6 Å on each side of the interface, and the same atoms of each slab alone, for up to three pairs of endings. The values are those of the pair with the highest work of separation less what its two cuts cost in the potential. Band edges are those of the unstrained bulk crystals in HSE06, plus any spin–orbit shift from r²SCAN in VASP, lined up by the atoms' potentials in each slab's middle, and followed to the interface along any field there.", "check_against_measurements": {"summary": "The valence offsets were compared with published measurements on 103 pairs, whatever face was measured, and the conduction offsets on 40, many of them derived from measured gaps. They were 0.91 and 0.93 eV off (root mean square). Half of the valence offsets were within 0.38 eV, but 19 missed by over 1 eV, and the worst by 3.9 eV. Sorted afterwards, those with a face that is said to be made neutral by a partly filled plane, or with a warning of a field, did no better than predicting no change, and those with a gap of over 6 eV were about 1.2 eV off. The work and the dipole are unchecked. About a fifth of the library was added after this comparison: most of its magnets, ordered alloys and semimetals, every crystal of over 24 atoms, and those with Pr, Nd or a noble gas.", "properties": {"valence offset": {"bar": "missed, with a mean error in a change of 0.92 eV, against a bar of 0.35 and 1.76 for predicting no change", "least_change_taken_as_resolved": "0.95 eV"}, "conduction offset": {"bar": "missed, with a mean error in a change of 0.70 eV, against a bar of 0.35 and 1.42 for predicting no change", "least_change_taken_as_resolved": "0.95 eV"}}}, "known_limit": "An outer plane is only partly filled on WO₃(001) (which keeps O of a plane of O₂). Such a face's bare levels may be far from a real surface's, and so may the line-up where the crystals hardly bond. The comparison with measurements didn't count these among its partly filled polar planes. Our DFT code often warns that a k-mesh, which is shifted off Γ, lacks the crystal's symmetry. For 107 bulk crystals with that warning, the HSE06 gaps were within 0.1 eV of VASP's. Its effect on the slabs is untested.", "warnings": ["Nothing tests whether the two crystals would react, or whether this interface could be grown. Other faces, endings or oxygen contents can give very different values."], "caution": "Some of these results are doubtful; see the notes after them.", "substrate": {"formula": "WO3", "space_group": "P4/nmm", "lattice_lengths_A": [5.302, 5.302, 3.92], "face": "(001)", "cells_in_the_ending": 1, "outer_planes_before_relaxing": "O, WO₄ at 2.0 Å, W at 2.3 Å", "hse06_gap_eV": 1.66, "spin_orbit_coupling_included": true, "bare_ionisation_energy_eV": 8.55, "bare_electron_affinity_eV": 6.88}, "film": {"formula": "TiO2", "space_group": "I4_1/amd", "lattice_lengths_A": [3.785, 3.785, 9.516], "face": "(112)", "cells_in_the_ending": 1, "outer_planes_before_relaxing": "O₂, Ti₂ at 1.0 Å, O₂ at 1.9 Å, O₂ at 2.3 Å", "hse06_gap_eV": 3.59, "spin_orbit_coupling_included": false, "bare_ionisation_energy_eV": 8.75, "bare_electron_affinity_eV": 5.15}, "fit": "1 cell of TiO₂(112) on 1 of WO₃(001), with [11-1] along [100], in 28.1 Å² and 96 atoms; the film is strained by −0.9% and −2.9% in the plane and +2.2% along its normal", "values": {"valence_offset_eV": 0.23, "conduction_offset_eV": 2.16, "work_of_separation_J_per_m2": 1.14, "shortest_distance_across_A": 1.98, "interface_dipole_eV": 0.43, "alignment": "staggered (type II), with the lower conduction edge in WO₃ and the higher valence edge in TiO₂"}, "standard_errors": {}, "definitions": {"valence_offset_eV": "The film's valence edge less the substrate's.", "conduction_offset_eV": "The film's conduction edge less the substrate's.", "work_of_separation_J_per_m2": "The energy to part the interface into two relaxed slabs, with the film still strained.", "shortest_distance_across_A": "The shortest distance between an atom of the substrate and one of the film.", "interface_dipole_eV": "How far joining raises the film's levels against the substrate's, from where a common vacuum level puts them."}, "search": ["the learned potential PET-MAD, with D3's dispersion, relaxed 32 placings, and has a work of separation of 1.07 J/m² for this one", "WO₃ ends, before relaxing and in one cell of its face, in O, WO₄ at 2.0 Å, W at 2.3 Å", "TiO₂ ends, before relaxing and in one cell of its face, in O₂, Ti₂ at 1.0 Å, O₂ at 1.9 Å, O₂ at 2.3 Å"], "other_endings": [], "bonding": "shortest distance across 1.98 Å (Ti–O, the film's atom first); contacts within 1.17 times their covalent radii and 0.7 Å of both atoms' shortest: Ti–O 3.6 per nm² at 1.98 Å, O–W 3.6 per nm² at 2.18 Å", "structure": {"cell_A": [[5.302, 0.0, 0.0], [0.0, 5.302, 0.0], [0.0, 0.0, 56.0]], "symbols": "O W O O O O W O O W O O O O W O O W O O O O W O O W O O O O W O O W O O O O W O O W O O O O W O O O Ti Ti O O O O Ti Ti O O O O Ti Ti O O O O Ti Ti O O O O Ti Ti O O O O Ti Ti O O O O Ti Ti O O O O Ti Ti O O", "substrate_atoms": 48, "positions_from_the_learned_potential_A": [[5.3, 2.65, 6.71], [0.01, 2.65, 8.4], [3.95, 1.3, 8.68], [1.35, 1.3, 8.67], [1.35, 4.01, 8.66], [3.94, 4.0, 8.66], [2.66, 0.0, 9.09], [5.3, 2.66, 10.72], [2.65, 5.3, 10.81], [0.0, 2.65, 12.48], [3.98, 1.33, 12.73], [1.33, 1.33, 12.73], [1.33, 3.98, 12.73], [3.98, 3.98, 12.73], [2.65, 0.0, 12.99], [0.0, 2.65, 14.64], [2.65, 0.0, 14.74], [0.0, 2.65, 16.4], [3.98, 1.33, 16.65], [1.33, 1.33, 16.65], [1.33, 3.98, 16.65], [3.98, 3.98, 16.65], [2.65, 0.0, 16.91], [0.0, 2.65, 18.56], [2.65, 0.0, 18.66], [0.0, 2.65, 20.32], [3.98, 1.33, 20.57], [1.33, 1.33, 20.57], [1.33, 3.98, 20.57], [3.98, 3.98, 20.57], [2.65, 0.0, 20.83], [0.0, 2.65, 22.48], [2.65, 0.0, 22.58], [0.0, 2.65, 24.24], [3.98, 1.33, 24.49], [1.33, 1.33, 24.49], [1.33, 3.98, 24.49], [3.98, 3.98, 24.49], [2.64, 0.01, 24.76], [0.11, 2.51, 26.5], [2.6, 0.08, 26.53], [0.03, 2.81, 28.21], [3.87, 1.49, 28.51], [1.18, 1.18, 28.73], [1.53, 3.83, 28.4], [4.15, 4.16, 28.19], [2.66, 0.14, 28.67], [2.94, 4.99, 30.36], [0.34, 0.99, 49.28], [2.99, 5.12, 49.29], [1.84, 0.92, 48.28], [4.49, 5.19, 48.28], [1.02, 5.04, 47.24], [3.67, 1.07, 47.24], [4.29, 3.67, 47.03], [1.64, 2.44, 47.03], [0.61, 3.7, 45.96], [3.26, 2.41, 45.95], [4.97, 2.42, 44.95], [2.32, 3.7, 44.95], [2.92, 1.06, 44.59], [0.27, 5.05, 44.59], [4.6, 1.12, 43.59], [1.95, 4.99, 43.59], [3.63, 5.09, 42.58], [0.99, 1.03, 42.58], [1.65, 3.67, 42.22], [4.29, 2.42, 42.21], [3.33, 3.77, 41.21], [0.68, 2.34, 41.21], [2.36, 2.44, 40.19], [5.01, 3.68, 40.2], [0.37, 1.02, 39.84], [3.02, 5.07, 39.83], [2.05, 1.12, 38.82], [4.7, 4.99, 38.82], [1.08, 5.09, 37.81], [3.74, 1.03, 37.82], [4.4, 3.67, 37.45], [1.74, 2.42, 37.44], [0.78, 3.77, 36.44], [3.43, 2.34, 36.44], [5.12, 2.38, 35.49], [2.48, 3.71, 35.45], [3.06, 1.06, 35.06], [0.44, 5.07, 35.08], [4.74, 1.07, 34.04], [2.15, 5.0, 34.07], [3.77, 5.12, 33.01], [1.08, 0.89, 32.95], [1.81, 3.64, 32.79], [4.51, 2.53, 32.88], [3.56, 3.57, 31.61], [0.96, 2.4, 31.83], [2.51, 2.32, 30.86], [5.11, 3.14, 30.53]], "relaxed_positions_A": [[5.3, 2.65, 6.71], [0.01, 2.65, 8.4], [3.95, 1.3, 8.68], [1.35, 1.3, 8.67], [1.35, 4.01, 8.66], [3.94, 4.0, 8.66], [2.66, 0.0, 9.09], [5.3, 2.66, 10.72], [2.65, 5.3, 10.81], [0.0, 2.65, 12.48], [3.98, 1.33, 12.73], [1.33, 1.33, 12.73], [1.33, 3.98, 12.73], [3.98, 3.98, 12.73], [2.65, 0.0, 12.99], [0.0, 2.65, 14.64], [2.65, 0.0, 14.74], [0.0, 2.65, 16.4], [3.98, 1.33, 16.65], [1.33, 1.33, 16.65], [1.33, 3.98, 16.65], [3.98, 3.98, 16.65], [2.65, 0.0, 16.91], [0.0, 2.65, 18.56], [2.65, 0.0, 18.66], [0.0, 2.65, 20.32], [3.98, 1.33, 20.57], [1.33, 1.33, 20.57], [1.33, 3.98, 20.57], [3.98, 3.98, 20.57], [2.65, 0.0, 20.83], [0.0, 2.65, 22.48], [2.65, 0.0, 22.58], [0.0, 2.65, 24.24], [3.98, 1.33, 24.49], [1.33, 1.33, 24.49], [1.33, 3.98, 24.49], [3.98, 3.98, 24.49], [2.64, 0.01, 24.74], [0.1, 2.54, 26.4], [2.59, 0.08, 26.49], [0.04, 2.85, 28.14], [3.84, 1.53, 28.38], [1.14, 1.16, 28.63], [1.57, 3.82, 28.3], [4.2, 4.21, 28.09], [2.67, 0.17, 28.58], [2.97, 4.98, 30.26], [0.35, 0.93, 49.11], [3.0, 5.06, 49.11], [1.85, 0.86, 48.11], [4.5, 5.14, 48.11], [1.04, 4.99, 47.07], [3.69, 1.01, 47.07], [4.3, 3.61, 46.86], [1.65, 2.39, 46.85], [0.62, 3.64, 45.79], [3.27, 2.35, 45.78], [4.98, 2.36, 44.78], [2.33, 3.64, 44.78], [2.94, 1.0, 44.42], [0.28, 4.99, 44.41], [4.61, 1.06, 43.42], [1.96, 4.93, 43.42], [3.64, 5.03, 42.4], [1.0, 0.97, 42.41], [1.66, 3.61, 42.05], [4.3, 2.37, 42.04], [3.34, 3.71, 41.04], [0.69, 2.28, 41.04], [2.37, 2.38, 40.02], [5.03, 3.62, 40.03], [0.38, 0.96, 39.67], [3.03, 5.02, 39.66], [2.06, 1.06, 38.65], [4.71, 4.93, 38.65], [1.1, 5.03, 37.64], [3.75, 0.97, 37.65], [4.41, 3.61, 37.28], [1.75, 2.37, 37.27], [0.79, 3.71, 36.27], [3.44, 2.28, 36.27], [5.13, 2.33, 35.3], [2.49, 3.64, 35.26], [3.08, 1.0, 34.87], [0.46, 5.01, 34.9], [4.78, 1.01, 33.88], [2.19, 4.94, 33.9], [3.8, 5.03, 32.86], [1.11, 0.84, 32.77], [1.81, 3.6, 32.58], [4.51, 2.45, 32.66], [3.56, 3.5, 31.45], [0.98, 2.32, 31.63], [2.52, 2.26, 30.66], [5.11, 3.06, 30.3]], "largest_force_eV_per_A": 0.07}, "notes_on_the_results": {"warnings": ["The slab of WO₃ carries a field, by which its levels are put 0.13 eV lower at the interface than in its middle. The values are less sure for that."]}, "run_times": ["structure search with the learned potential PET-MAD and D3 (96 atoms): 194 s on 16 vCPUs (Intel Xeon).", "r²SCAN+rVV10 potentials and edges of a bulk crystal in our DFT code, 2 runs (6 to 8 atoms): 7 to 8 s each on 16 vCPUs (Intel Xeon).", "HSE06 band edges of a bulk crystal in our DFT code, 2 runs (6 to 8 atoms): 5 to 8 s each on 16 vCPUs (AMD EPYC).", "r²SCAN+rVV10 relaxation of a slab in our DFT code, 3 runs (48 to 96 atoms): 45 to 712 s each on 16 vCPUs (AMD EPYC, Intel Xeon).", "r²SCAN+rVV10 single point of a slab in our DFT code, 3 runs (48 to 96 atoms): 17 to 44 s each on 16 vCPUs (AMD EPYC)."]}